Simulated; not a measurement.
{"formula": "Fr2NbOCl5", "space_group": "I4mm", "property": "band gap", "method": {"name": "HSE06, without phonons or spin–orbit coupling, but for the values that name the coupling", "program": "dft", "known_error": "In our tests on 25 oxides of early transition metals to which it gave 2 to 4 eV, HSE06 missed the measured gap, mostly an edge of absorption, by 0.4 eV on average, and was usually too wide."}, "notes": ["The change that spin–orbit coupling makes to the gap is from HSE06 made self-consistent with it.", "Coordinates of k are in the reciprocal axes of the conventional cell.", "The remaining notes are on the crystal's structure and ground state.", "Nearly all the compounds of Fr from which the hull is built are copies of like elements' compounds, so a missing competing phase is likelier than usual."], "structure": {"cell": {"a": 7.086, "c": 10.805}, "sites": [["Fr", "4b", 0, 0.5, 0], ["Nb", "2a", 0, 0, 0.2305], ["O", "2a", 0, 0, 0.0712], ["Cl", "2a", 0, 0, 0.4763], ["Cl", "8c", 0.2407, 0.2407, 0.251]], "relaxed_in": "r²SCAN+rVV10", "starting_structure": "a guess, made by putting other elements into another crystal's structure, with its cell estimated from like compounds, by learned potentials and a fit to DFT's volumes"}, "values": {"band_gap_eV": 3.35, "gap_type": "indirect", "valence_top_at": "Γ", "conduction_bottom_at": "zone-boundary point k = (0, 0, 1)", "least_direct_gap_eV": 3.43, "least_direct_gap_at": "Γ", "band_gap_with_spin_orbit_eV": 3.27, "least_direct_gap_with_spin_orbit_eV": 3.35}, "ground_state": {"method": "r²SCAN+rVV10", "program": "dft", "energy_above_hull_meV_per_atom": 0, "band_gap_eV": 2.42, "band_gap_with_spin_orbit_eV": 2.35, "magnetic_order": "none"}, "run_times": {"this_property": ["HSE06 single point with band energies (9 atoms, 75 k-points, bands at 6 k-points): 20 s on 16 vCPUs (AMD EPYC).", "HSE06 single point (9 atoms, 16 k-points): 6 s on 16 vCPUs (AMD EPYC).", "HSE06+SOC single point (9 atoms, 16 k-points): 66 s on 32 vCPUs (Intel Xeon).", "Together these used 42 vCPU-minutes."]}}